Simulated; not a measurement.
{"formula": "RaNi2S4", "space_group": "P2_1/m", "property": "effective masses", "method": {"name": "r²SCAN without spin–orbit coupling or phonons, as the bare bands' conductivity masses, averaged over each edge's carriers at 300 K", "program": "The DFT code and BoltzTraP2 26.3.1"}, "notes": ["A carrier's mass is the harmonic mean over directions.", "The distance to the next band is the least at one k-point, among the states within 0.1 eV of the edge.", "Coordinates of k are in the reciprocal axes of the conventional cell.", "The remaining notes are on the crystal's structure and ground state.", "Nearly all the compounds of Ra from which the hull is built are copies of like elements' compounds, so a missing competing phase is likelier than usual."], "caution": "Some of these results are doubtful; see the notes after them.", "values": {"electron_mass_mₑ": 1.4, "electron_masses_by_direction_mₑ": {"at 2° from a": 0.98, "along b": 1.5, "at 2° from the normal to the ab plane": 2.4}, "electron_density_of_states_mass_mₑ": 3.4, "effective_density_of_conduction_states_at_300_K_per_cm3": 1.5e+20, "conduction_bottom_at": "near k = (0.49, 0.38, −0.48)", "distance_to_the_next_conduction_band_eV": 0.0, "hole_mass_mₑ": 3.1, "hole_masses_by_direction_mₑ": {"at 6° from a": 2.4, "along b": 2.8, "at 6° from the normal to the ab plane": 5.0}, "hole_density_of_states_mass_mₑ": 4.2, "effective_density_of_valence_states_at_300_K_per_cm3": 2.2e+20, "valence_top_at": "near k = (0.42, 0, 0.01)", "distance_to_the_next_valence_band_eV": 0.12}, "structure": {"cell": {"a": 6.602, "b": 6.58, "c": 7.232, "beta": 109.94}, "sites": [["Ra", "2e", 0.2759, 0.25, 0.4893], ["Ni", "2a", 0, 0, 0], ["Ni", "2e", 0.5108, 0.25, 0.008], ["S", "2e", 0.0192, 0.25, 0.8028], ["S", "2e", 0.7861, 0.25, 0.518], ["S", "4f", 0.3568, 0.0024, 0.1152]], "relaxed_in": "r²SCAN", "starting_structure": "a guess, made by putting other elements into another crystal's structure, with its cell estimated from like compounds, by learned potentials and a fit to DFT's volumes"}, "ground_state": {"method": "r²SCAN", "program": "dft", "energy_above_hull_meV_per_atom": 24, "magnetic_order": "none"}, "notes_on_the_results": {"notes": ["HSE06 puts the conduction bottom near k = (0.41, 0, −0.33), so the electrons' masses may differ from these.", "The gap of these bands, 0.81 eV, is well under HSE06's with spin–orbit coupling, 2.01, but HSE06 can overstate the gaps of such compounds, so either may be the nearer.", "The remaining notes are on the crystal's structure and ground state.", "At its size, the gap in r²SCAN is typically 20 to 40% too narrow, by our tests, and can be under half the real one."], "on_the_method": {"known_error": "We have no test on bands as narrow as its holes', whose masses depend strongly on the functional, and whose real carriers often hop as small polarons."}}, "run_times": {"this_property": ["r²SCAN single point with band energies, 6 runs (14 atoms, 72 k-points): from 22 s (bands at 63 k-points) to 51 s (bands at 256 k-points) on 16 vCPUs (Intel Xeon), summing to 4.0 min.", "r²SCAN single point with band energies (14 atoms, 72 k-points, bands at 2 k-points): 37 s on 4 vCPUs (Intel Xeon).", "BoltzTraP2, band interpolation and Boltzmann transport (14 atoms, 6 bands, 731 irreducible k-points): 24 s on 4 vCPUs (AMD EPYC).", "Together these used 68 vCPU-minutes."]}}